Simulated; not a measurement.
{"formula": "Cs5S3", "space_group": "I4/m", "property": "Bader charges", "method": {"name": "r²SCAN+rVV10, with Bader's analysis of the density", "program": "our DFT code", "known_error": "In our tests on over 100 crystals, our DFT code's and VASP's mean charges of an element differed by 0.01 e in the median, and by about 0.3 e at most, in perchlorates, where our DFT code's match a calculation with all the electrons."}, "notes": ["Sites are numbered by element in the order of the structure's list, and are given only where an element's atoms differ by 0.05 e or more.", "A Bader charge is not an oxidation state: in a salt it's usually smaller, and in an alloy it also counts how the atoms share the space.", "Our own script averages the atoms' charges, and gives any maximum of the density on a bond between two like atoms of a non-metal or metalloid to those atoms.", "The remaining notes are on the crystal's structure and ground state.", "The gap in r²SCAN+rVV10 is typically 20 to 30% too narrow, by our tests."], "values": {"mean_charges_e": {"Cs": 0.75, "S": -1.25}, "charges_of_unlike_sites_e": {"Cs1": 0.7, "Cs2": 0.77, "Cs3": 0.76, "S1": -0.78, "S2": -1.48}, "mean_basin_volumes_Å3": {"Cs": 36.4, "S": 38.1}}, "structure": {"cell": {"a": 13.397, "c": 6.61}, "sites": [["Cs", "4d", 0, 0.5, 0.25], ["Cs", "8h", 0.0843, 0.2069, 0], ["Cs", "8h", 0.2713, 0.4088, 0], ["S", "4e", 0, 0, 0.3391], ["S", "8h", 0.1537, 0.6588, 0]], "relaxed_in": "r²SCAN+rVV10", "starting_structure": "a guess, made by putting other elements into another crystal's structure, and relaxing or resizing it with learned potentials"}, "ground_state": {"method": "r²SCAN+rVV10", "program": "our DFT code", "energy_above_hull_meV_per_atom": 12, "magnetic_order": "none"}, "run_times": {"this_property": ["Our DFT code, r²SCAN+rVV10 single point with Bader charges (16 atoms, 81 k-points): 17 s on 16 vCPUs (Intel Xeon)."]}}